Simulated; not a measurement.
{"formula": "Ba8PtSi2O14", "space_group": "C2/m", "property": "effective masses", "method": {"name": "r²SCAN without spin–orbit coupling or phonons, as the bare bands' conductivity masses, averaged over each edge's carriers at 300 K", "program": "The DFT code and BoltzTraP2 26.3.1"}, "notes": ["A carrier's mass is the harmonic mean over directions.", "The distance to the next band is the least at one k-point, among the states within 0.1 eV of the edge.", "Spin–orbit coupling on its heavy atoms can change the masses markedly.", "Values are capped at 50 mₑ. A heavier mass is only rough, and the interpolation's noise can make it far too light.", "Coordinates of k are in the reciprocal axes of the conventional cell.", "The remaining notes are on the crystal's structure and ground state.", "In our tests on compounds of Rh, Ir, Pd, Pt or Au with oxygen or a halogen, the gap in r²SCAN was typically 30 to 50% narrower than HSE06's, which may itself be too wide."], "caution": "Some of these results are doubtful; see the notes after them.", "structure": {"cell": {"a": 20.067, "b": 5.995, "c": 7.517, "beta": 111.21}, "sites": [["Ba", "4i", 0.0942, 0, 0.4643], ["Ba", "4i", 0.1685, 0, 0.991], ["Ba", "4i", 0.3166, 0, 0.7008], ["Ba", "4i", 0.4775, 0, 0.1988], ["Pt", "2a", 0, 0, 0], ["Si", "4i", 0.3301, 0, 0.2913], ["O", "4i", 0.036, 0, 0.7694], ["O", "4i", 0.3296, 0, 0.0738], ["O", "4i", 0.4108, 0, 0.4535], ["O", "8j", 0.0782, 0.2284, 0.1362], ["O", "8j", 0.2114, 0.2764, 0.6779]], "relaxed_in": "r²SCAN", "starting_structure": "a guess, made by putting other elements into another crystal's structure, and relaxing or resizing it with learned potentials"}, "values": {"electron_mass_mₑ": 4.7, "electron_masses_by_direction_mₑ": {"along c": 1.8, "normal to the bc plane": 16, "along b": "over 50"}, "electron_density_of_states_mass_mₑ": 8.0, "effective_density_of_conduction_states_at_300_K_per_cm3": 5.7e+20, "conduction_bottom_at": "near k = (1, 0.33, 0)", "distance_to_the_next_conduction_band_eV": 0.45, "hole_mass_mₑ": 12, "hole_masses_by_direction_mₑ": {"along b": 4.7, "at 24° from [101]": 29, "at 25° from c": "over 50"}, "hole_density_of_states_mass_mₑ": 11, "effective_density_of_valence_states_at_300_K_per_cm3": 8.8e+20, "valence_top_at": "zone-boundary point k = (1, 0, −0.5)", "distance_to_the_next_valence_band_eV": 0.02}, "ground_state": {"method": "r²SCAN", "program": "dft", "energy_above_hull_meV_per_atom": 0, "magnetic_order": "none"}, "notes_on_the_results": {"notes": ["Electrons, whose edge lies at a point near k = (1, 0.33, 0): 1.79 mₑ along c, 16.5 normal to the bc plane and 62 along b, with a harmonic mean of 4.72. Their density-of-states mass, with all bands and valleys, is 8.00 mₑ. At the edge's own wavevector, the next band lies 0.55 eV higher. Among the states within 0.1 eV of the edge, that vertical distance falls to about 0.45 eV.", "Holes, whose edge lies at the zone-boundary point k = (1, 0, −0.5): 4.68 mₑ along b, 29.0 at 24° from [101] and 310 at 25° from c, with a harmonic mean of 11.9. Their density-of-states mass, with all bands and valleys, is 10.8 mₑ. At the edge's own wavevector, the next band lies 0.12 eV lower. Among the states within 0.1 eV of the edge, that vertical distance falls to about 0.02 eV.", "The remaining notes are on the crystal's structure and ground state.", "The crystal's relaxation began in space group C2 with 25 atoms in the primitive cell, and ended within 0.03 Å of the higher symmetry of space group C2/m."], "on_the_method": {"known_error": "We have no test on bands as narrow as its electrons' and holes', whose masses depend strongly on the functional, and whose real carriers often hop as small polarons."}}, "run_times": {"this_property": ["r²SCAN single point with band energies, 5 runs (25 atoms, 24 k-points): from 21 s (bands at 43 k-points) to 1.7 min (bands at 320 k-points) on 16 vCPUs (AMD EPYC), summing to 6.2 min.", "r²SCAN single point with band energies (25 atoms, 24 k-points, bands at 2 k-points): 23 s on 4 vCPUs (AMD EPYC).", "BoltzTraP2, band interpolation and Boltzmann transport (25 atoms, 4 bands, 512 irreducible k-points): 5 s on 4 vCPUs (Intel Xeon).", "Together these used 1.7 vCPU-hours."]}}